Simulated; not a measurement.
{"formula": "La3MgAlSe7", "space_group": "P6_3", "property": "Bader charges", "method": {"name": "r²SCAN+rVV10, with Bader's analysis of the density", "program": "our DFT code", "known_error": "In our tests on over 100 crystals, our DFT code's and VASP's mean charges of an element differed by 0.01 e in the median, and by about 0.3 e at most, in perchlorates, where our DFT code's match a calculation with all the electrons."}, "notes": ["Sites are numbered by element in the order of the structure's list, and are given only where an element's atoms differ by 0.05 e or more.", "A Bader charge is not an oxidation state: in a salt it's usually smaller, and in an alloy it also counts how the atoms share the space.", "Our own script averages the atoms' charges, and gives any maximum of the density on a bond between two like atoms of a non-metal or metalloid to those atoms.", "The remaining notes are on the crystal's structure and ground state.", "The gap in r²SCAN+rVV10 is typically 20 to 30% too narrow, by our tests."], "values": {"mean_charges_e": {"La": 1.88, "Mg": 1.67, "Al": 2.24, "Se": -1.36}, "charges_of_unlike_sites_e": {"Se1": -1.35, "Se2": -1.32, "Se3": -1.41}, "mean_basin_volumes_Å3": {"La": 21.7, "Mg": 5.8, "Al": 5.8, "Se": 33.3}}, "structure": {"cell": {"a": 10.569, "c": 6.402}, "sites": [["La", "6c", 0.1482, 0.3764, 0], ["Mg", "2a", 0, 0, 0.2935], ["Al", "2b", "1/3", "2/3", 0.4159], ["Se", "2b", "1/3", "2/3", 0.7833], ["Se", "6c", 0.0945, 0.5738, 0.2728], ["Se", "6c", 0.0965, 0.2405, 0.5509]], "relaxed_in": "r²SCAN+rVV10", "starting_structure": "a guess, made by putting other elements into another crystal's structure, and relaxing or resizing it with learned potentials"}, "ground_state": {"method": "r²SCAN+rVV10", "program": "our DFT code", "energy_above_hull_meV_per_atom": 0, "magnetic_order": "none"}, "run_times": {"this_property": ["Our DFT code, r²SCAN+rVV10 single point with Bader charges (24 atoms, 96 k-points): 31 s on 16 vCPUs (AMD EPYC)."]}}